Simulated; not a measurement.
{"formula": "Th3Ni5", "space_group": "P-62m", "property": "plasma frequency and Fermi velocity", "method": {"name": "r²SCAN", "program": "The DFT code and BoltzTraP2 26.3.1", "known_error": "In our tests on 28 metals, its plasma frequencies missed the measured ones by 13% in the median and were mostly too high, most of all in the magnets Fe and FeSn, at 1.7 and 2.6 times the measured."}, "notes": ["BoltzTraP2 interpolated the bands from 312 irreducible k-points. The sums over the Fermi surface are at 300 K, without spin–orbit coupling. The plasma frequency is Drude's, unscreened. All electrons are taken to have one mean free path λ, which isn't calculated. Correlations that make electrons heavier are left out."], "structure": {"cell": {"a": 6.658, "c": 3.819}, "sites": [["Th", "3f", 0.3512, 0, 0], ["Ni", "2d", "1/3", "2/3", 0.5], ["Ni", "3g", 0.7721, 0, 0.5]], "relaxed_in": "r²SCAN", "starting_structure": "a guess, made by putting other elements into another crystal's structure, and relaxing or resizing it with learned potentials"}, "values": {"plasma_frequency_eV": 3.46, "rms_fermi_velocity_1e5_m_per_s": 3.92, "resistivity_times_mean_free_path_1e-16_ohm_m2": 17.5, "lowest_plasma_frequency_eV": 3.07, "highest_plasma_frequency_eV": 4.14, "resistivity_times_mean_free_path_along_best_axis_1e-16_ohm_m2": 12.1, "resistivity_times_mean_free_path_along_worst_axis_1e-16_ohm_m2": 22.4}, "ground_state": {"method": "r²SCAN", "program": "dft", "energy_above_hull_meV_per_atom": 1, "magnetic_order": "none"}, "notes_on_the_results": {"notes": ["The plasma frequency is 3.07 eV in the ab plane and 4.14 along c, with a root mean square of 3.46. On their own k-mesh, these sums have 0.55 states per eV and atom at the Fermi level.", "The resistivity times λ is 22.4 × 10⁻¹⁶ Ω m² in the ab plane and 12.1 along c, with a harmonic mean of 17.5."]}, "run_times": {"this_property": ["r²SCAN single point with band energies, 2 runs (8 atoms, 360 k-points): 23 s (bands at 56 k-points) and 43 s (bands at 126 k-points) on 4 vCPUs (Intel Xeon).", "r²SCAN single point with band energies, 3 runs (8 atoms, 360 k-points): from 25 s (bands at 312 k-points) to 30 s (bands at 320 k-points) on 16 vCPUs (Intel Xeon), summing to 81 s.", "BoltzTraP2, band interpolation and Boltzmann transport, 3 runs (8 atoms, 6 bands): from 5 s (56 irreducible k-points) to 5 s (312 irreducible k-points) on 4 vCPUs (AMD EPYC), summing to 15 s.", "Together these used 27 vCPU-minutes."]}}